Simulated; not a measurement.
{"formula": "CaTa2O(P4O13)(P2O7)", "space_group": "C2/m", "property": "band gap", "method": {"name": "HSE06, without phonons or spin–orbit coupling, but for the values that name the coupling", "program": "dft"}, "notes": ["The change that spin–orbit coupling makes to the gap is from HSE06 made self-consistent with it.", "Coordinates of k are in the reciprocal axes of the conventional cell."], "values": {"band_gap_eV": 4.85, "gap_type": "direct", "valence_top_at": "zone-boundary point k = (0, 0, 0.5)", "conduction_bottom_at": "zone-boundary point k = (0, 0, 0.5)", "least_direct_gap_eV": 4.85, "band_gap_with_spin_orbit_eV": 4.81, "least_direct_gap_with_spin_orbit_eV": 4.81}, "structure": {"cell": {"a": 13.312, "b": 10.642, "c": 12.413, "beta": 96.08}, "sites": [["Ca", "4i", 0.2248, 0, 0.6334], ["Ta", "4g", 0, 0.2444, 0], ["Ta", "4i", 0.2867, 0, 0.3209], ["P", "4i", 0.1403, 0, 0.9088], ["P", "4i", 0.3434, 0, 0.043], ["P", "8j", 0.0597, 0.2644, 0.6027], ["P", "8j", 0.1108, 0.2399, 0.267], ["O", "4h", 0, 0.3321, 0.5], ["O", "4i", 0.1265, 0, 0.7896], ["O", "4i", 0.2595, 0, 0.9428], ["O", "4i", 0.2779, 0, 0.4601], ["O", "4i", 0.2974, 0, 0.1463], ["O", "8j", 0.0245, 0.1956, 0.3385], ["O", "8j", 0.0573, 0.2386, 0.1497], ["O", "8j", 0.0943, 0.3815, 0.9722], ["O", "8j", 0.0988, 0.1161, 0.9647], ["O", "8j", 0.1014, 0.3701, 0.6764], ["O", "8j", 0.1306, 0.1702, 0.5689], ["O", "8j", 0.1518, 0.364, 0.2991], ["O", "8j", 0.185, 0.1312, 0.2774]], "relaxed_in": "r²SCAN", "starting_structure": "a guess, made by putting other elements into another crystal's structure, and relaxing or resizing it with learned potentials"}, "ground_state": {"method": "r²SCAN", "program": "dft", "energy_above_hull_meV_per_atom": 0, "band_gap_eV": 3.72, "band_gap_with_spin_orbit_eV": 3.68, "magnetic_order": "none"}, "notes_on_the_results": {"on_the_method": {"known_error": "In our tests on 35 oxides of early transition metals to which it gave over 4 eV, HSE06's gap was always wider than the measured one, mostly an edge of absorption, by 1.0 eV on average."}}, "run_times": {"this_property": ["HSE06 single point with band energies (60 atoms, 9 k-points, bands at 5 k-points): 38 s on 32 vCPUs (AMD EPYC).", "HSE06 single point with band energies (60 atoms, 4 k-points, bands at 1 k-point): 22 s on 16 vCPUs (AMD EPYC).", "HSE06+SOC single point with band energies (60 atoms, 4 k-points, bands at 1 k-point): 1.7 min on 32 vCPUs (AMD EPYC).", "Together these used 81 vCPU-minutes."]}}